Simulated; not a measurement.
{"formula": "Y2OSeF2", "space_group": "P6_3/m", "property": "effective masses", "method": {"name": "r²SCAN without spin–orbit coupling or phonons, as the bare bands' conductivity masses, averaged over each edge's carriers at 300 K", "program": "The DFT code and BoltzTraP2 26.3.1"}, "notes": ["A carrier's mass is the harmonic mean over directions.", "The distance to the next band is the least at one k-point, among the states within 0.1 eV of the edge.", "Coordinates of k are in the reciprocal axes of the conventional cell.", "The remaining notes are on the crystal's structure and ground state.", "The gap in r²SCAN is typically 20 to 30% too narrow, by our tests."], "caution": "Some of these results are doubtful; see the notes after them.", "structure": {"cell": {"a": 13.343, "c": 3.725}, "sites": [["Y", "6h", 0.055, 0.289, 0.25], ["Y", "6h", 0.1166, 0.6026, 0.25], ["O", "6h", 0.4268, 0.0145, 0.25], ["Se", "6h", 0.4874, 0.2811, 0.25], ["F", "6h", 0.0664, 0.752, 0.25], ["F", "6h", 0.2078, 0.1064, 0.25]], "relaxed_in": "r²SCAN", "starting_structure": "a guess, made by putting other elements into another crystal's structure, and relaxing or resizing it with learned potentials"}, "values": {"electron_mass_mₑ": 3.1, "electron_masses_by_direction_mₑ": {"in the ab plane": 5.7, "along c": 1.6}, "electron_density_of_states_mass_mₑ": 4.9, "effective_density_of_conduction_states_at_300_K_per_cm3": 2.8e+20, "conduction_bottom_at": "Γ", "distance_to_the_next_conduction_band_eV": 0.0, "hole_mass_mₑ": 1.2, "hole_masses_by_direction_mₑ": {"in the ab plane": 19, "along c": 0.43}, "hole_density_of_states_mass_mₑ": 5.7, "effective_density_of_valence_states_at_300_K_per_cm3": 3.4e+20, "valence_top_at": "near k = (0.35, 0, 0)", "distance_to_the_next_valence_band_eV": 0.0}, "ground_state": {"method": "r²SCAN", "program": "dft", "energy_above_hull_meV_per_atom": 0, "magnetic_order": "none"}, "notes_on_the_results": {"notes": ["With spin–orbit coupling the valence top is at Γ, so the holes' masses may differ from these.", "A check of the slopes at some points suggests that the interpolation makes the electrons about 7% too light."], "on_the_method": {"known_error": "We have no test on bands as narrow as its electrons', whose masses depend strongly on the functional, and whose real carriers often hop as small polarons, while in our tests the holes' masses of nine semiconductors were 13% off HSE06's."}}, "run_times": {"this_property": ["r²SCAN single point with band energies, 6 runs (36 atoms, 24 k-points): from 15 s (bands at 18 k-points) to 3.1 min (bands at 320 k-points) on 16 vCPUs (AMD EPYC), summing to 7.3 min.", "r²SCAN single point with band energies (36 atoms, 24 k-points, bands at 1 k-point): 17 s on 4 vCPUs (AMD EPYC).", "BoltzTraP2, band interpolation and Boltzmann transport (36 atoms, 11 bands, 506 irreducible k-points): 14 s on 4 vCPUs (AMD EPYC).", "Together these used 2.0 vCPU-hours."]}}